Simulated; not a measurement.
{"series": "Adsorption of compounds of B on bare α-Al₂O₃(0001)", "what_changes": "the ligands", "about": "These values are gathered from the members' own records, and the series may have further members that aren't given here. A pair of members is compared in the methods that have both. The methods disagree on it if two put it in opposite orders, each by more than any stated margin, and it's otherwise too close to tell if one is within that margin. Signs are counted likewise. A percentage is null where the mean size is within the margin. Agreement between methods doesn't show that they're right.", "quantities": [{"quantity": "adsorption energy, in eV", "methods_and_checks": ["Plane-wave PAW DFT, with one adsorbate in a periodic slab's cell. A learned potential proposed the poses, r²SCAN+rVV10 relaxed the best, and the other functionals took its lowest structure, which they relaxed again on metals and left as it was elsewhere, so another form may be lower in them. Each value is for the lowest structure found in which the adsorbate stays whole, counted from the clean slab and the free adsorbate, and is negative for binding. A member that reacted in every start, or in effect in its lowest structure, is missing. Reactions weren't searched for and no barrier was calculated, so a member with no remark on a lower product may be only metastable too. Members can also differ in their cell, as each one's coverage shows, and unlike surfaces in their slab's thickness and in how fully they're ended."], "members": [{"member": "BH3", "note": "0.7 per nm²; B bonded to the surface's O at 1.56 Å; counted from the monomer, though its vapour can be largely dimers; its class is unchecked against measurements", "r²SCAN+rVV10": -1.96, "rev-vdW-DF2": -1.85, "RPBE-D3": -1.8, "HSE06-D3": -1.99, "ωB97M-V": -1.85}, {"member": "BF3", "note": "0.7 per nm²; F bonded to the surface's Al at 1.76 Å, with 1 B–F bond much stretched; its class is unchecked against measurements; its own record has a doubt", "r²SCAN+rVV10": -1.79, "rev-vdW-DF2": -1.55, "RPBE-D3": -1.36, "HSE06-D3": -1.63, "ωB97M-V": -1.74}, {"member": "BCl3", "note": "0.7 per nm²; B bonded to the surface's O at 1.39 Å, with 1 Al–O bond of the slab opened; the search also met a lower product of a reaction, at -2.92 eV in r²SCAN+rVV10; its class is unchecked against measurements", "r²SCAN+rVV10": -2.08, "rev-vdW-DF2": -1.94, "RPBE-D3": -1.8, "HSE06-D3": -2.13, "ωB97M-V": -2.09}, {"member": "BMe3", "note": "0.7 per nm²; C bonded to the surface's Al at 2.13 Å; its class is unchecked against measurements", "r²SCAN+rVV10": -0.92, "rev-vdW-DF2": -0.78, "RPBE-D3": -0.75, "HSE06-D3": -0.97, "ωB97M-V": -0.94}], "agreement": {"margin": 0.05, "all methods": {"on_each_member's_sign": {"agree": 4, "disagree": 0}, "on_each_pair's_order": {"agree": 5, "disagree": 0, "too_close_to_tell": 1}}, "rev-vdW-DF2 against r²SCAN+rVV10": {"on_each_member's_sign": {"agree": 4, "disagree": 0}, "on_each_pair's_order": {"agree": 6, "disagree": 0}, "mean_difference": 0.158, "mean_absolute_difference_as_percent_of_the_mean_size": 9.3, "mean_absolute_difference_in_changes_between_members_as_percent_of_their_mean_size": 10.7}, "RPBE-D3 against r²SCAN+rVV10": {"on_each_member's_sign": {"agree": 4, "disagree": 0}, "on_each_pair's_order": {"agree": 5, "disagree": 0, "too_close_to_tell": 1}, "mean_difference": 0.26, "mean_absolute_difference_as_percent_of_the_mean_size": 15.4, "mean_absolute_difference_in_changes_between_members_as_percent_of_their_mean_size": 25.2}, "HSE06-D3 against r²SCAN+rVV10": {"on_each_member's_sign": {"agree": 4, "disagree": 0}, "on_each_pair's_order": {"agree": 6, "disagree": 0}, "mean_difference": 0.0075, "mean_absolute_difference_as_percent_of_the_mean_size": 4.3, "mean_absolute_difference_in_changes_between_members_as_percent_of_their_mean_size": 17.8}, "ωB97M-V against r²SCAN+rVV10": {"on_each_member's_sign": {"agree": 4, "disagree": 0}, "on_each_pair's_order": {"agree": 6, "disagree": 0}, "mean_difference": 0.0325, "mean_absolute_difference_as_percent_of_the_mean_size": 2.8, "mean_absolute_difference_in_changes_between_members_as_percent_of_their_mean_size": 12.3}}}]}